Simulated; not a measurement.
{"material": "amorphous Ge₃₁Te₄₁.₄Se₂₇.₆", "family": "chalcogenide glasses", "design": {"Ge": 31, "As": 0, "Sb": 0, "Si": 0, "Ga": 0, "chalcogens": {"Te": 60, "Se": 40}}, "nominal_atomic_percent": {"Ge": 31, "Te": 41.4, "Se": 27.6}, "method": "One small cell of this glass, which a learned potential quenched from the melt. r²SCAN-D3 in the DFT code relaxed the atoms without spin, in a cell whose volume the potential had set, and HSE06 was run on the result. A gap lies between a cell's highest filled and lowest empty levels at Γ. The gap without tail states leaves about four orbitals per hundred atoms out of each band. The formation energy is from the elements' crystals, with no correction. The quench is many orders of magnitude faster than any real melt's, and the glass has no hydrogen or pores, so a deposited film may be denser or lighter. This composition may crystallise or unmix when it is really melted. In tests r²SCAN-D3 lowered the potential's resting cells by 20 to 75 meV/atom, so the potential's structures are approximate.", "check_against_measurements": "None of these values has been checked against measurements.", "atoms_in_the_cell": {"Ge": 25, "Se": 22, "Te": 33}, "shows_crystalline_order": false, "formation_energy_ev_per_atom": -0.039, "r2scan_gap_ev": 0.833, "r2scan_gap_without_tail_states_ev": 1.156, "hse06_gap_ev": 1.148, "hse06_gap_without_tail_states_ev": 1.527, "relaxation": {"converged": true, "steps": 30, "energy_change_ev": -4.581, "largest_force_left_ev_per_angstrom": 0.057}, "structure_from_the_learned_potential": {"cubic_cell_side_angstrom": 13.887, "positions_angstrom": {"Ge": [[0.433, 9.056, 7.198], [8.851, 7.216, 7.228], [8.506, 3.826, 7.465], [5.678, 2.606, 12.552], [13.746, 0.309, 11.386], [2.403, 12.072, 12.199], [3.498, 10.516, 6.009], [3.28, 0.516, 12.391], [4.206, 6.01, 2.909], [1.888, 3.39, 3.084], [9.43, 0.993, 6.101], [10.499, 4.842, 1.251], [9.006, 12.031, 1.899], [0.796, 3.87, 9.987], [12.668, 2.114, 3.598], [6.843, 5.734, 13.434], [5.565, 10.798, 8.452], [13.178, 1.442, 8.099], [10.72, 8.703, 2.132], [5.566, 7.099, 6.913], [11.733, 8.455, 5.636], [6.571, 7.966, 1.842], [12.296, 6.981, 13.101], [2.627, 10.948, 9.96], [0.351, 7.737, 10.801]], "Se": [[5.037, 4.854, 12.176], [12.985, 7.111, 7.152], [2.542, 8.382, 6.424], [0.348, 9.882, 9.512], [7.429, 6.663, 5.41], [0.125, 12.37, 12.828], [13.181, 10.365, 5.591], [12.745, 4.929, 0.266], [12.069, 6.754, 10.737], [9.807, 9.311, 6.704], [13.76, 13.281, 9.19], [10.298, 5.398, 7.68], [11.317, 7.047, 3.735], [5.834, 9.874, 6.203], [1.41, 2.097, 11.93], [2.973, 11.421, 3.874], [6.575, 8.101, 13.338], [10.21, 7.916, 13.816], [2.52, 5.083, 1.491], [4.442, 9.379, 10.028], [4.414, 8.387, 2.821], [0.373, 8.345, 13.112]], "Te": [[10.671, 2.184, 1.951], [8.182, 2.178, 13.045], [12.706, 10.344, 1.758], [8.729, 9.676, 10.511], [1.531, 2.715, 7.737], [4.054, 2.822, 4.518], [8.507, 3.137, 4.951], [3.592, 5.423, 5.416], [7.949, 12.842, 5.491], [9.033, 1.532, 8.623], [5.157, 2.067, 7.486], [5.002, 1.116, 10.467], [11.45, 12.592, 2.655], [9.09, 12.01, 13.191], [13.713, 4.322, 4.394], [7.339, 13.742, 2.966], [8.38, 9.664, 3.0], [12.065, 0.565, 5.767], [2.223, 6.166, 10.036], [7.88, 11.835, 9.075], [1.717, 13.516, 4.715], [7.411, 7.434, 9.417], [4.319, 1.587, 0.64], [5.244, 11.575, 1.12], [11.47, 1.351, 11.91], [9.128, 4.723, 12.489], [6.131, 4.502, 8.441], [6.397, 12.41, 12.665], [3.085, 10.249, 0.022], [3.484, 12.468, 7.88], [0.897, 0.961, 2.32], [6.739, 5.213, 2.18], [11.884, 3.142, 9.814]]}}, "structure_relaxed_by_dft": {"cubic_cell_side_angstrom": 13.887, "positions_angstrom": {"Ge": [[0.647, 9.098, 7.357], [8.974, 7.323, 7.286], [8.648, 3.967, 7.491], [5.122, 2.287, 12.636], [13.175, 13.656, 11.355], [1.88, 11.545, 12.319], [3.877, 10.725, 5.853], [2.693, 13.845, 12.793], [4.335, 5.856, 2.977], [1.665, 3.483, 3.226], [9.436, 1.228, 5.819], [10.124, 5.044, 1.173], [9.11, 12.318, 1.622], [1.248, 3.672, 10.407], [12.446, 2.457, 3.612], [6.545, 5.369, 13.456], [5.614, 11.339, 8.345], [13.325, 1.505, 8.083], [10.968, 9.076, 2.198], [5.626, 6.668, 6.893], [12.01, 8.505, 5.705], [7.25, 7.452, 2.032], [12.439, 6.955, 13.157], [2.399, 11.476, 9.783], [0.465, 7.577, 10.704]], "Se": [[4.743, 4.583, 12.109], [13.321, 7.079, 7.114], [2.915, 8.781, 6.902], [0.368, 9.797, 9.676], [7.644, 6.61, 5.434], [13.357, 11.746, 12.727], [13.423, 10.437, 5.741], [12.447, 4.885, 0.359], [12.077, 6.862, 10.806], [10.085, 9.351, 6.791], [13.148, 13.17, 9.019], [10.405, 5.549, 7.925], [11.696, 7.329, 3.637], [6.087, 9.957, 6.399], [0.867, 1.358, 12.143], [3.066, 11.275, 3.664], [6.761, 7.678, 13.45], [10.595, 8.312, 13.849], [2.378, 5.278, 1.778], [4.524, 10.268, 10.166], [4.94, 8.11, 2.822], [0.804, 7.772, 13.065]], "Te": [[10.194, 2.455, 2.24], [7.636, 1.56, 12.964], [12.858, 10.801, 2.359], [8.68, 9.845, 10.588], [1.945, 2.403, 8.104], [3.517, 2.157, 4.606], [8.73, 3.586, 4.908], [3.867, 5.102, 5.408], [7.941, 13.068, 5.168], [9.273, 1.594, 8.377], [5.356, 2.156, 7.783], [4.366, 0.529, 10.824], [11.525, 13.234, 2.124], [9.412, 12.197, 12.956], [13.631, 4.418, 4.769], [7.262, 0.001, 2.63], [8.61, 9.996, 2.802], [12.058, 0.65, 5.568], [2.006, 6.154, 9.288], [8.021, 12.1, 9.078], [2.035, 13.478, 4.423], [7.378, 7.788, 9.324], [3.742, 1.448, 0.805], [5.13, 11.665, 0.83], [11.152, 1.365, 11.769], [8.8, 4.295, 12.648], [6.389, 4.514, 8.753], [6.539, 12.651, 12.44], [3.178, 9.895, 13.884], [3.942, 13.024, 7.13], [0.287, 1.804, 1.799], [6.391, 4.436, 2.032], [12.255, 3.154, 9.949]]}}, "run_times": ["a learned potential's quench at 0.5 K/ps in LAMMPS, 4 melts to a run, 4 runs (399 to 401 atoms): 5,145 to 5,201 s each on 4 vCPUs (AMD EPYC).", "a learned potential's quench of 6 small cells in LAMMPS (80 atoms): 275 s on 4 vCPUs (AMD EPYC).", "r²SCAN-D3 relaxation, 6 runs (79 to 80 atoms): 273 to 1,057 s each on 16 vCPUs (AMD EPYC, Intel Xeon).", "r²SCAN-D3 single point, 6 runs (79 to 80 atoms): 9 to 28 s each on 16 vCPUs (AMD EPYC, Intel Xeon).", "HSE06 single point, 6 runs (79 to 80 atoms): 30 to 86 s each on 16 vCPUs (AMD EPYC, Intel Xeon)."]}